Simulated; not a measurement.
{"property": "local vibrational modes of a defect", "host": "quartz-type GeO₂", "formula": "GeO2", "defect": "Si on a site of Ge paired with Y on a site of Ge", "symbol": "Si_Ge–Y_Ge", "charge": "-1", "space_group_of_the_host": "P3_121", "series": ["Local modes of Si on a site of Ge paired with another defect, in quartz-type GeO₂", "Local modes of Si_Ge–Y_Ge in quartz-type GeO₂, by charge", "Local modes of Si_Ge–Y_Ge(-1) across hosts"], "method": "Every value is calculated by DFT, and not measured, in the plane-wave PAW program VASP 6.6.1, and is in the meta-GGA r²SCAN unless it's under another method's name. The cell has 72 sites, on the lattice of r²SCAN in our DFT code, with one mean-value k-point, a cutoff of 500 eV and the PAW files Ge_d, O_GW_new, Si and Y_sv. Its charge has a uniform background, and its forces no correction for that. Each run began with a rough one in PBEsol, from neutral atoms, whose mismatch in charge can set off a BRMIX warning there. The form and spin that it starts from were the lowest at this charge in HSE06, in a search of many sites, shapes and spins in our DFT code, on an earlier build, in which this charge is stable for some Fermi levels. That leaves out states whose carrier spreads into the host's bands. Such a search misses a lower form in about 4% of cases. r²SCAN relaxed that start, and moved the light atom (Si#1) by ±0.02 Å along three axes. The other force constants began as the perfect supercell's in r²SCAN, with guessed springs for new bonds. Those that a local mode needs were then calculated, by further moves along it, until at least 95% of it lay along calculated moves. That analysis is by our own code. To compare methods, the screened hybrid HSE06 and the GGAs PBEsol and RPBE were each set to relax the defect in that cell, and to move it there along the highest of those modes, up to three (only the highest of a degenerate set), allowing for a small change in their shape. All keep that one lattice. Each method's own would change its values. There is no dispersion term, spin–orbit coupling, temperature or zero-point expansion of the lattice.", "lab_check": "For modes of heavier atoms, r²SCAN passed a check against 45 measured lines in semiconductors, with none in an oxide. It found no mode for one. Its harmonic values of the rest were 2.0% off on average and 9% at worst, and its changes between defects in one host were 8% off, with the right sign in 269 of the 270 that were over 3%. HSE06 was about 2% off, and PBEsol and RPBE 3 to 4% too low. Over both H and heavier atoms, 45 isotope shifts were 4.6% off. Most of the measured lines were read in abstracts, reviews and tables, and no mode in a gap of the host's bands was among them.", "known_error": "In 95 defects in oxides, nitrides and other crystals with wide gaps, a cell of about twice this size changed local modes by 0.5% on average and 2.6% at most, but for one that relaxed otherwise. A 2×2×2 k-mesh changed those of about 120 defects by 0.2% on average and 3% at most. Harder PAW files at 950 eV changed 115 defects' modes by 0.5% on average and 7% at most. Moving every atom changed three defects' by at most 0.2%. A mode near a band's edge can count as local in one cell and not in another, and one can be missed if it's weakly localised, above all in a gap, or if it lies mostly on a displaced neighbour. Under 1,000 cm⁻¹ HSE06's values, which come from its forces, are now and then rough. ", "definitions": "A local mode here lies outside the perfect crystal's phonon bands (over 1% above their top, or in a gap and 2.5% clear of them), and has at least 30% of its kinetic energy on the light atoms and their neighbours. The defect's other atoms may have modes of their own, which are given apart, and only where they were calculated and lie over 2% above the bands. The point group is that of the atoms within about 3 Å of the defect, to 0.05 Å. Modes that it makes degenerate are given as one, at their mean, since the cell's shape and its k-points can split them, and can lower the point group too. Wavenumbers are harmonic unless they're called anharmonic, and are for each element's commonest isotope. Whether a mode shows in infrared absorption or Raman scattering isn't calculated. A light atom's force constants and own wavenumbers are with every other atom held, along its three principal axes, and aren't lines of a spectrum. Its quartiles are those of the wavenumbers among which its kinetic energy along that axis is shared once all atoms move. Inside the host's bands these are rough, since they rest mostly on the perfect crystal's force constants, and are no sharp lines. A small v is a vacancy.", "notes": ["The perfect host's force constants were calculated with the PAW file Ge_d_GW in place of Ge_d.", "In the search r²SCAN preferred a somewhat different structure, so in r²SCAN this one may be metastable."], "structure_in_r²SCAN": {"shape": "One Si lies on a 4-fold site of Ge, with 4 O at 1.58 to 1.65 Å. One Y lies on a 4-fold site of Ge, with 4 O at 2.09 to 2.11 Å. Those two atoms are 3.28 Å apart.", "point_group": "C1", "atoms_Å": {"Si#1": "0.000 0.000 0.000", "O#2": "-0.286 -0.895 1.272", "O#3": "-0.702 -0.649 -1.335", "O#4": "1.585 0.120 -0.421", "O#5": "-0.541 1.494 0.439", "Y#6": "0.867 -2.496 1.952", "Ge#7": "2.519 -0.531 -1.748", "Ge#8": "-1.464 1.783 1.904"}, "largest_force_left_eV/Å": 0.008}, "electrons_in_r²SCAN": {"net_spin_μB": 0, "least_gap_within_one_spin_at_the_k_point_eV": 3.96, "energies_of_other_net_spins_above_it_unrelaxed_eV": {"2 μB": 4.23}}, "top_of_the_host's_phonon_bands_in_r²SCAN": "985 cm⁻¹, from the force constants of a perfect cell of 126 sites. Those lack the long-range field of the longest longitudinal optical waves, which may lie higher, or in a gap. Without that field a gap among the optical bands can also close, and a mode in it then isn't listed.", "local_modes": [{"r²SCAN_wavenumber_cm⁻¹": 1052, "degeneracy": 1, "lies": "7% above the host's phonon bands", "motion": "It mainly stretches O#2–Si#1.", "shares_of_its_kinetic_energy": {"O#2": 0.54, "Si#1": 0.35, "O#4": 0.03}, "moves_for_a_longest_of_1": {"Si#1": "0.15 0.26 -0.53", "O#2": "-0.07 -0.63 0.77", "O#3": "0.12 0.05 0.14", "O#4": "-0.21 0.00 0.11", "O#5": "-0.03 0.05 0.03"}, "changes_of_bonds_with_those_moves": {"Si#1–O#2": 1.59, "Si#1–O#3": -0.44, "Si#1–O#4": -0.53}, "direction_of_Si#1's_move": "30° from the c axis", "isotopes_in_r²SCAN": [{"change": "³⁰Si in place of ²⁸Si at Si#1", "wavenumber_cm⁻¹": 1040, "shift_cm⁻¹": -12.1}, {"change": "¹⁸O in place of ¹⁶O at O#2", "wavenumber_cm⁻¹": 1024, "shift_cm⁻¹": -27.7}], "by_method_cm⁻¹": {"r²SCAN": 1052, "HSE06": 1073, "PBEsol": 1030, "RPBE": 1021}, "methods'_range_as_%_of_their_mean": 5.0}, {"r²SCAN_wavenumber_cm⁻¹": 689, "degeneracy": 1, "lies": "in the gap between the host's phonon bands, from 613 to 855 cm⁻¹", "shares_of_its_kinetic_energy": {"Si#1": 0.27, "O#5": 0.27, "O#3": 0.21, "Ge#8": 0.07, "O#4": 0.06}, "moves_for_a_longest_of_1": {"Si#1": "0.25 0.62 0.38", "O#2": "-0.11 0.00 -0.11", "O#3": "0.75 -0.42 -0.21", "O#4": "-0.20 -0.33 -0.30", "O#5": "-0.48 -0.32 0.82", "Ge#7": "-0.01 0.04 0.06", "Ge#8": "0.14 -0.03 -0.20"}, "changes_of_bonds_with_those_moves": {"Si#1–O#3": 0.67, "Si#1–O#4": -0.33, "Si#1–O#5": -0.49}, "direction_of_Si#1's_move": "60° from the c axis", "isotopes_in_r²SCAN": [{"change": "³⁰Si in place of ²⁸Si at Si#1", "wavenumber_cm⁻¹": 682, "shift_cm⁻¹": -6.3}], "by_method_cm⁻¹": {"r²SCAN": 689, "HSE06": 696, "PBEsol": 667, "RPBE": 661}, "methods'_range_as_%_of_their_mean": 5.1}, {"r²SCAN_wavenumber_cm⁻¹": 661, "degeneracy": 1, "lies": "in the gap between the host's phonon bands, from 613 to 855 cm⁻¹", "shares_of_its_kinetic_energy": {"O#5": 0.3, "Si#1": 0.17, "O#3": 0.14, "O#2": 0.13, "O#4": 0.04, "Ge#8": 0.04}, "moves_for_a_longest_of_1": {"Si#1": "0.25 -0.16 0.48", "O#2": "0.29 -0.59 0.13", "O#3": "0.59 -0.16 -0.34", "O#4": "-0.11 -0.09 -0.32", "O#5": "0.20 0.63 -0.75", "Y#6": "-0.05 0.07 -0.03", "Ge#7": "-0.01 0.02 0.05", "Ge#8": "-0.08 -0.02 0.14"}, "changes_of_bonds_with_those_moves": {"Si#1–O#3": 0.52, "Si#1–O#4": -0.14, "Si#1–O#5": 0.41}, "isotopes_in_r²SCAN": [{"change": "³⁰Si in place of ²⁸Si at Si#1", "wavenumber_cm⁻¹": 657, "shift_cm⁻¹": -3.8}, {"change": "¹⁸O in place of ¹⁶O at O#5", "wavenumber_cm⁻¹": 647, "shift_cm⁻¹": -13.4}], "by_method_cm⁻¹": {"r²SCAN": 661, "HSE06": 668, "PBEsol": 639, "RPBE": 640}, "methods'_range_as_%_of_their_mean": 4.4}, {"r²SCAN_wavenumber_cm⁻¹": 638, "degeneracy": 1, "lies": "in the gap between the host's phonon bands, from 613 to 855 cm⁻¹, but so near them that the longest longitudinal optical waves, which the cell lacks, may reach it", "shares_of_its_kinetic_energy": {"Si#1": 0.28, "O#4": 0.22, "O#2": 0.15, "Ge#7": 0.12, "O#3": 0.04, "O#5": 0.03, "Ge#8": 0.02}, "moves_for_a_longest_of_1": {"Si#1": "-0.79 0.08 0.31", "O#2": "0.64 -0.50 0.12", "O#3": "0.25 -0.17 -0.26", "O#4": "-0.01 0.51 0.86", "O#5": "-0.01 0.24 0.29", "Y#6": "-0.06 0.07 -0.03", "Ge#7": "0.18 -0.14 -0.25", "Ge#8": "0.07 -0.08 -0.11"}, "changes_of_bonds_with_those_moves": {"Si#1–O#3": 0.11, "Si#1–O#4": 0.65, "Si#1–O#5": -0.11}, "direction_of_Si#1's_move": "69° from the c axis", "isotopes_in_r²SCAN": [{"change": "³⁰Si in place of ²⁸Si at Si#1", "wavenumber_cm⁻¹": 632, "shift_cm⁻¹": -6.2}]}, {"r²SCAN_wavenumber_cm⁻¹": 410, "degeneracy": 1, "lies": "in the gap between the host's phonon bands, from 330 to 444 cm⁻¹", "shares_of_its_kinetic_energy": {"O#2": 0.23, "O#3": 0.22, "O#5": 0.17, "Si#1": 0.15, "O#4": 0.08, "Y#6": 0.02}, "moves_for_a_longest_of_1": {"Si#1": "0.11 0.59 0.12", "O#2": "-0.61 -0.41 -0.68", "O#3": "-0.38 -0.38 0.84", "O#4": "0.39 0.08 0.46", "O#5": "-0.35 0.63 -0.50", "Y#6": "0.08 -0.09 0.03", "Ge#7": "0.01 -0.04 -0.08", "Ge#8": "0.04 -0.08 0.00"}, "changes_of_bonds_with_those_moves": {"Si#1–O#4": 0.15}, "isotopes_in_r²SCAN": [{"change": "³⁰Si in place of ²⁸Si at Si#1", "wavenumber_cm⁻¹": 408, "shift_cm⁻¹": -2.1}]}, {"r²SCAN_wavenumber_cm⁻¹": 385, "degeneracy": 1, "lies": "in the gap between the host's phonon bands, from 330 to 444 cm⁻¹", "shares_of_its_kinetic_energy": {"Si#1": 0.25, "O#4": 0.21, "O#5": 0.17, "O#3": 0.11, "O#2": 0.05, "Y#6": 0.04}, "moves_for_a_longest_of_1": {"Si#1": "0.54 -0.39 0.49", "O#2": "-0.21 -0.32 0.33", "O#3": "-0.11 0.61 0.38", "O#4": "0.46 0.88 0.15", "O#5": "-0.53 -0.73 0.00", "Y#6": "-0.10 0.14 -0.05", "Ge#7": "-0.02 -0.08 -0.08", "Ge#8": "0.07 0.04 -0.07"}, "direction_of_Si#1's_move": "54° from the c axis", "isotopes_in_r²SCAN": [{"change": "³⁰Si in place of ²⁸Si at Si#1", "wavenumber_cm⁻¹": 382, "shift_cm⁻¹": -3.3}]}, {"r²SCAN_wavenumber_cm⁻¹": 362, "degeneracy": 1, "lies": "in the gap between the host's phonon bands, from 330 to 444 cm⁻¹", "shares_of_its_kinetic_energy": {"O#4": 0.21, "O#2": 0.18, "Si#1": 0.14, "O#3": 0.14, "Ge#7": 0.05, "O#5": 0.05, "Y#6": 0.03, "Ge#8": 0.03}, "moves_for_a_longest_of_1": {"Si#1": "0.44 -0.11 -0.42", "O#2": "0.81 -0.08 -0.41", "O#3": "0.00 -0.79 0.04", "O#4": "0.69 -0.23 0.69", "O#5": "0.26 -0.30 0.26", "Y#6": "-0.07 0.14 -0.06", "Ge#7": "-0.22 0.01 0.06", "Ge#8": "-0.11 0.10 0.09"}, "isotopes_in_r²SCAN": [{"change": "³⁰Si in place of ²⁸Si at Si#1", "wavenumber_cm⁻¹": 360, "shift_cm⁻¹": -1.8}]}], "light_atoms_in_r²SCAN": [{"atom": "Si#1", "neighbours_Å": {"O#2": 1.581, "O#3": 1.642, "O#4": 1.644, "O#5": 1.648}, "principal_axes": [{"axis": "0.33 0.27 -0.91", "force_constant_eV/Å²": 54.1, "own_wavenumber_cm⁻¹": 725, "quartiles_cm⁻¹": [310, 640, 1050]}, {"axis": "0.18 -0.96 -0.22", "force_constant_eV/Å²": 42.7, "own_wavenumber_cm⁻¹": 644, "quartiles_cm⁻¹": [360, 640, 890]}, {"axis": "0.93 0.09 0.36", "force_constant_eV/Å²": 39.6, "own_wavenumber_cm⁻¹": 620, "quartiles_cm⁻¹": [390, 640, 690]}]}], "bonds_by_method_Å": {"mean from Si#1 to O#2, O#3 and O#4": {"r²SCAN": 1.623, "HSE06": 1.618, "PBEsol": 1.632, "RPBE": 1.638}}, "host_crystal": {"primitive_cell_Å": ["4.9873 0.0000 0.0000", "-2.4936 4.3191 0.0000", "0.0000 0.0000 5.6746"], "supercell_matrices": {"72 sites": [[-1, -2, -1], [1, 2, -1], [2, 0, 1]]}}, "run_times": ["r²SCAN relaxation, force constants and local modes, in VASP, in the small cell (72 atoms): 6,698 s on 16 vCPUs (AMD EPYC).", "HSE06 relaxation and displacements, in VASP, in the small cell (72 atoms): 3,147 s on 32 vCPUs (Intel Xeon).", "PBEsol relaxation and displacements, in VASP, in the small cell (72 atoms): 632 s on 16 vCPUs (AMD EPYC).", "RPBE relaxation and displacements, in VASP, in the small cell (72 atoms): 812 s on 16 vCPUs (AMD EPYC).", "r²SCAN single point at another spin, in VASP, in the small cell (72 atoms): 376 s on 16 vCPUs (AMD EPYC)."]}